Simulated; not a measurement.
{"series": "W clusters on Ru(0001), with a full layer of H in fcc hollows", "what_changes": "the number of atoms", "about": "These values are gathered from the members' own records, and the series may have further members that aren't given here. A pair of members is compared in the methods that have both. The methods disagree on it if two put it in opposite orders, each by more than any stated margin, and it's otherwise too close to tell if one is within that margin. Signs are counted likewise. A percentage is null where the mean size is within the margin. Agreement between methods doesn't show that they're right.", "quantities": [{"quantity": "energy per atom over the bulk metal, in eV", "methods_and_checks": ["Slab DFT in our DFT code, on the lowest flat and heaped clusters that a search with learned potentials and DFT found. Each semilocal method relaxed those, and any hybrid's or VASP's values are single points. A positive binding is a gain. One that breaks or much stretches a bond of the slab counts as reacted, and is used only where no other was found, or where most clusters react. A cluster is heaped if an atom sits on top of others, or stands over 1.2 Å above one and clearly further from the slab, so an upright one counts. Any other is called flat, and can be tilted, puckered or even three-dimensional. Either may be a saddle. This method missed our own marks against measurements. In r²SCAN+rVV10, dimers' binding on metals had a median error of 47% (0.09 eV; always guessing the measured median gives 34%), too strong in 6 of 14, with the right sign in 10 of 11 changes over 0.1 eV. Lone atoms' binding, nearly all on metals, had a median error of 26% (0.53 eV; always guessing the measured median gives 15%), too strong in 21 of 26, with the right sign in 48 of 62 changes over 0.1 eV. Whether the flat cluster of six is the lower gave the observed wetting in 50 of 59 pairs, and wrongly said 'wets' in 9 and 'does not wet' in 0, while guessing that metals alone are wetted gets 50. No nitride, silica or passivated face was among these. The search can miss a form's lowest cluster, and the slab, its mesh or a sheet's cell can be too small. A search of twice the effort from another seed, on 25 random pairs whose surface mostly stays intact, ended over 0.1 eV lower for 8 of 129 structures and as much higher for 1 (by at most 1.2 eV, or 11% of that one's binding against free atoms). It found 6 forms that the first hadn't, and missed 3. With a denser mesh (and a metal one layer thicker) or a wider sheet, the binding per atom of 12 clusters of four against free atoms moved by at most 0.09 eV (2%). Heaped less flat moved by at most 0.11 eV (10% of its mean size), but for one case whose new search missed the lowest heap, by 2.0 eV."], "members": [{"member": "2 atoms", "note": "The surface reacts, and a lower structure may well have been missed.", "r²SCAN+rVV10": 2.14, "RPBE": 1.86, "PBEsol": 2.28}, {"member": "3 atoms", "note": "The surface reacts, and a lower structure may well have been missed.", "r²SCAN+rVV10": 1.52, "RPBE": 1.33, "PBEsol": 1.54}], "agreement": {"margin": 0.04, "all methods": {"on_each_member's_sign": {"agree": 2, "disagree": 0}, "on_each_pair's_order": {"agree": 1, "disagree": 0}}, "RPBE against r²SCAN+rVV10": {"on_each_member's_sign": {"agree": 2, "disagree": 0}, "on_each_pair's_order": {"agree": 1, "disagree": 0}, "mean_difference": -0.235, "mean_absolute_difference_as_percent_of_the_mean_size": 12.8, "mean_absolute_difference_in_changes_between_members_as_percent_of_their_mean_size": 14.5}, "PBEsol against r²SCAN+rVV10": {"on_each_member's_sign": {"agree": 2, "disagree": 0}, "on_each_pair's_order": {"agree": 1, "disagree": 0}, "mean_difference": 0.08, "mean_absolute_difference_as_percent_of_the_mean_size": 4.4, "mean_absolute_difference_in_changes_between_members_as_percent_of_their_mean_size": 19.4}}}]}